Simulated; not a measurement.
{"series": "Adsorption of compounds of B on Ru(0001), with a full layer of H in fcc hollows", "what_changes": "the ligands", "about": "These values are gathered from the members' own records, and the series may have further members that aren't given here. A pair of members is compared in the methods that have both. The methods disagree on it if two put it in opposite orders, each by more than any stated margin, and it's otherwise too close to tell if one is within that margin. Signs are counted likewise. A percentage is null where the mean size is within the margin. Agreement between methods doesn't show that they're right.", "quantities": [{"quantity": "adsorption energy, in eV", "methods_and_checks": ["Plane-wave PAW DFT, with one adsorbate in a periodic slab's cell. A learned potential proposed the poses, r²SCAN+rVV10 relaxed the best, and the other functionals took its lowest structure, which they relaxed again on metals and left as it was elsewhere, so another form may be lower in them. Each value is for the lowest structure found in which the adsorbate stays whole, counted from the clean slab and the free adsorbate, and is negative for binding. A member that reacted in every start, or in effect in its lowest structure, is missing. Reactions weren't searched for and no barrier was calculated, so a member with no remark on a lower product may be only metastable too. Members can also differ in their cell, as each one's coverage shows, and unlike surfaces in their slab's thickness and in how fully they're ended."], "members": [{"member": "BH3", "note": "1.0 per nm²; H bonded to the surface's Ru at 1.71 Å; counted from the monomer, though its vapour can be largely dimers; its class is unchecked against measurements", "r²SCAN+rVV10": -1.66, "rev-vdW-DF2": -1.49, "vdW-DF2": -0.61, "RPBE": -1.02}, {"member": "BF3", "note": "1.0 per nm²; no bond to the surface; its class is unchecked against measurements", "r²SCAN+rVV10": -0.26, "rev-vdW-DF2": -0.18, "vdW-DF2": -0.2}, {"member": "BCl3", "note": "1.0 per nm²; no bond to the surface; its class is unchecked against measurements", "r²SCAN+rVV10": -0.41, "rev-vdW-DF2": -0.35, "vdW-DF2": -0.35}, {"member": "BMe3", "note": "1.0 per nm²; no bond to the surface; its class is unchecked against measurements", "r²SCAN+rVV10": -0.43, "rev-vdW-DF2": -0.36, "vdW-DF2": -0.36}], "agreement": {"margin": 0.05, "all methods": {"on_each_member's_sign": {"agree": 4, "disagree": 0}, "on_each_pair's_order": {"agree": 5, "disagree": 0, "too_close_to_tell": 1}}, "rev-vdW-DF2 against r²SCAN+rVV10": {"on_each_member's_sign": {"agree": 4, "disagree": 0}, "on_each_pair's_order": {"agree": 5, "disagree": 0, "too_close_to_tell": 1}, "mean_difference": 0.095, "mean_absolute_difference_as_percent_of_the_mean_size": 13.8, "mean_absolute_difference_in_changes_between_members_as_percent_of_their_mean_size": 8.1}, "vdW-DF2 against r²SCAN+rVV10": {"on_each_member's_sign": {"agree": 4, "disagree": 0}, "on_each_pair's_order": {"agree": 5, "disagree": 0, "too_close_to_tell": 1}, "mean_difference": 0.31, "mean_absolute_difference_as_percent_of_the_mean_size": 44.9, "mean_absolute_difference_in_changes_between_members_as_percent_of_their_mean_size": 70.6}}}]}